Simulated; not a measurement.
{"title": "Diffusion of Os through TiSi, as an interstitial", "series": ["Guests in TiSi, between the sites", "Os in silicides, between the sites"], "method": "Plane-wave PAW DFT in our DFT code, in a neutral periodic cell of the ideal crystal, of fixed size, at 0 K, with no zero-point energy or spin–orbit coupling. The learned potential PET-MAD-S 1.6 proposed starting structures, and gives none of the values. r²SCAN relaxed them with quicker settings: a 2×2×2 k-mesh, a smearing of 0.2 eV, coarser grids, larger cores for a host's late metals, and plane waves that fade out around 390 eV. r²SCAN's energies are single points at those structures, on a 6×6×5 mesh (interpolated from a coarser one) with that cutoff at 570 eV and a search for lower electronic and magnetic states, and are extrapolated from a smearing of 0.1 eV to none. PBEsol, RPBE and optB86b-vdW gave single points on the coarse mesh, with spin only where r²SCAN has moments and with those structures stretched to each one's own lattice, and take r²SCAN's correction for the mesh.", "search": "The potential found 14 forms and tried 57 paths between them. r²SCAN then made 19 relaxations, screened the saddles that could matter by single points, and made 5 climbing-image elastic bands, from bent starts. No saddle's vibrations were calculated. The search lets the guest push out a host atom that stays near, but adds no other defect to the ideal crystal. This is diffusion through the perfect lattice, while in a real film grain boundaries are often much faster.", "definitions": "The migration barrier is the highest saddle of the lowest path found on which the guest can travel without end, over the defect's lowest form. The highest saddle over the guest's own element is the solution energy plus the barrier. The guest comes from hexagonal close-packed Os. A relaxation volume is by how much the defect would swell the crystal at a fixed shape (which the bulk modulus also assumes), and directions are on the conventional cell's three axes.", "known_errors": "Interstitials' barriers in compounds haven't been checked against measurements. In tests, a final mesh 1.6 times as dense moved 9 barriers by 0.01 eV on average (0.4% of their size, and 0.03 eV at most), and 21 vacancies' formation energies by 0.03 eV on average (1.4% of their size, and 0.13 eV at most). Cells of twice the size moved 14 barriers by 0.09 eV on average (3.0% of their size, and 0.39 eV at most), and 12 vacancies' formation energies by 0.07 eV on average (2.3% of their size, and 0.29 eV at most). VASP in our DFT code's place moved 7 barriers by 0.01 eV on average (0.3% of their size, and 0.02 eV at most), and 4 vacancies' formation energies by 0.01 eV on average (0.3% of their size, and 0.02 eV at most). The search can miss a lower path or form. Of 53 routes that a test searched again, twice as hard and with other potentials, 4 ended with a saddle or a resting form over 0.1 eV lower, and 2 with one that much higher, by up to 23% of the barrier. ", "host": {"name": "TiSi", "structure": "FeB type", "space_group": "Pnma (62)", "r²SCAN lattice constants, Å": [6.507, 3.631, 4.99], "r²SCAN bulk modulus, GPa": 155, "supercell": "96 sites, at least 11.91 Å from their images", "formation energy, eV per atom": {"r²SCAN": -0.8, "PBEsol": -0.85, "RPBE": -0.74, "optB86b-vdW": -0.77}, "r²SCAN mean Bader charges, e": {"Ti": 1.26, "Si": -1.26}, "r²SCAN chemical potentials, in eV from the pure elements'": {"Ti-rich": {"Ti": 0.0, "Si": -1.61}, "Si-rich": {"Ti": -1.61, "Si": 0.0}}}, "values": {"migration barrier, eV": {"r²SCAN": 1.49, "PBEsol": 1.33, "RPBE": 1.39, "optB86b-vdW": 1.3}, "solution energy, eV": {"r²SCAN": 4.22, "PBEsol": 4.34, "RPBE": 3.96, "optB86b-vdW": 4.21}, "highest saddle over the guest's own element, eV": {"r²SCAN": 5.71, "PBEsol": 5.67, "RPBE": 5.36, "optB86b-vdW": 5.51}, "directions": "That barrier is for travel along [0 1 0] or any equivalent.", "migration barrier in all three dimensions, eV": {"r²SCAN": 1.76, "PBEsol": 1.64, "RPBE": 1.6, "optB86b-vdW": 1.56}, "agreement": "r²SCAN, PBEsol, RPBE and optB86b-vdW put the migration barrier from 1.30 to 1.49 eV, a spread of 13% of r²SCAN's value."}, "rates": {"about": "Each is log₁₀ of a rate in s⁻¹, as ν exp(−E/kT) with that functional's energy. ν is 2.6 THz, the frequency in a sine-shaped well of the limiting hop's r²SCAN height, length and mass. That leaves out the entropy and the number of equivalent hops, which can add two or more decades, and an error of 0.1 eV is 0.75 decades at 400 °C.", "one interstitial's passages over the highest saddle": {"100 °C": {"r²SCAN": -7.7, "PBEsol": -5.6, "RPBE": -6.4, "optB86b-vdW": -5.1}, "400 °C": {"r²SCAN": 1.3, "PBEsol": 2.4, "RPBE": 2.0, "optB86b-vdW": 2.7}, "800 °C": {"r²SCAN": 5.4, "PBEsol": 6.2, "RPBE": 5.9, "optB86b-vdW": 6.3}}}, "the lowest form, in r²SCAN": {"form": "The guest lies off the sites, 1.97 Å from the nearest.", "guest's nearest atoms' distances, Å": {"Si": [2.32, 2.43, 2.46, 2.46], "Ti": [2.38, 2.38, 2.38, 2.44]}, "guest's Bader charge, e": -1.97, "guest's Bader volume, Å³": 20.3, "guest's moment, μB": 0.0, "relaxation volume, Å³": 25.2, "atoms around the guest (x y z from it, Å)": "Si -1.14 0.00 -2.02; Ti 0.50 -2.12 -0.94; Ti 0.50 2.12 -0.94; Ti -2.28 0.00 0.68; Si 2.26 0.00 -0.88; Ti 1.56 0.00 1.88; Si -0.46 -1.80 1.62; Si -0.46 1.80 1.62; Si -1.07 0.00 3.14; Si 2.83 -1.87 0.55; Si 2.84 1.87 0.55"}, "the highest saddle, in r²SCAN": {"on a hop in which": "the guest moves 2.4 Å", "guest's nearest atoms' distances, Å": {"Ti": [2.11, 2.36], "Si": [2.26, 2.32]}, "guest's Bader charge, e": -1.86, "guest's Bader volume, Å³": 21.7, "guest's moment, μB": 0.0, "relaxation volume, Å³": 24.2, "atoms around the guest (x y z from it, Å)": "Ti 1.53 1.10 0.97; Si -0.77 -1.28 1.71; Si -0.07 0.69 -2.21; Ti -1.68 -1.27 -1.08; Si 2.67 -1.12 0.46; Si -0.57 2.47 1.52; Ti -1.47 2.44 -0.90; Ti 1.82 -1.10 -2.11; Ti -2.46 0.66 1.58; Ti 0.83 -2.93 0.38; Si -0.03 0.69 3.05"}, "path": {"about": "Energies here are r²SCAN's with the quicker settings, over form A, which is the lowest with the final ones. These hops can be repeated without end, and each round advances the guest by 1.82 Å along [0 1 0] on average.", "forms": {"A": {"energy, eV": 0.0, "form": "The guest lies off the sites, 1.97 Å from the nearest."}}, "hops": [{"from": "A", "to": "A", "in which": "the guest moves 2.4 Å", "top, eV": 1.51}]}, "run_times": ["r²SCAN relaxation of the perfect supercell, in our DFT code (96 atoms): 67 s on 16 vCPUs (AMD EPYC).", "r²SCAN single points at the full cutoff, on the fine mesh with a search for lower electronic states, and on the coarse mesh, in our DFT code, 5 runs (96 to 97 atoms): 29 to 45 s each on one H100.", "single points in PBEsol, RPBE, optB86b-vdW, in our DFT code, 2 runs (96 to 97 atoms): 18 to 21 s each on one H100.", "relaxations of a reference crystal or molecule in each functional, in our DFT code, 8 runs (2 to 8 atoms): 11 to 177 s each on 8 vCPUs (AMD EPYC, AMD EPYC 9755, Intel Xeon Platinum 8259CL).", "a search for forms and paths with the learned potential PET-MAD-S 1.6, which only proposes structures (97 atoms): 663 s on 8 vCPUs (Intel Xeon).", "a stretch of the search for the lowest path, which is many r²SCAN relaxations and elastic bands, in our DFT code (97 atoms): 180 s on one H100."]}